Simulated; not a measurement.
{"material": "I4₁/amd NbBO₄(110) on I4/mmm Ba₂ZrO₄(001)", "family": "junctions of semiconductors and insulators", "design": {"substrate": "Ba2ZrO4", "film": "NbBO4", "fit": 1}, "method": "One abrupt interface between two stoichiometric slabs in vacuum, at 0 K, with the film strained to the substrate. Indices are on the axes of each space group's standard setting. Each crystal was relaxed beforehand in r²SCAN+rVV10 in VASP. The learned potential PET-MAD ranked its faces and endings, and with D3 chose the arrangement, and but for magnetic metals and some other magnets set the film's thinning and inner displacements and each slab's far face, which DFT holds as they are. r²SCAN+rVV10 in our DFT code (PAW, 480 eV, dipole correction) relaxed up to 6 Å on each side of the interface, and the same atoms of each slab alone, for up to three pairs of endings. The values are those of the pair with the highest work of separation less the cost of its two cuts, which is the potential's less what the bare slabs gain in DFT. Band edges are those of the unstrained bulk crystals in HSE06, plus any spin–orbit shift from r²SCAN in VASP, lined up by the atoms' potentials in each slab's middle, and followed to the interface along any field there.", "check_against_measurements": {"summary": "The valence offsets were compared with published measurements on 103 pairs, whatever face was measured, and the conduction offsets on 40, many of them derived from measured gaps. They were 0.91 and 0.93 eV off (root mean square). Half of the valence offsets were within 0.38 eV, but 19 missed by over 1 eV, and the worst by 3.9 eV. Sorted afterwards, those with a face that is said to be made neutral by a partly filled plane, or with a warning of a field, did no better than predicting no change, and those with a gap of over 6 eV were about 1.2 eV off. The work and the dipole are unchecked. About a fifth of the library was added after this comparison: most of its magnets, ordered alloys and semimetals, every crystal of over 24 atoms, and those with Pr, Nd or a noble gas.", "properties": {"valence offset": {"bar": "missed, with a mean error in a change of 0.92 eV, against a bar of 0.35 and 1.76 for predicting no change", "least_change_taken_as_resolved": "0.95 eV"}, "conduction offset": {"bar": "missed, with a mean error in a change of 0.70 eV, against a bar of 0.35 and 1.42 for predicting no change", "least_change_taken_as_resolved": "0.95 eV"}}}, "known_limit": "Our DFT code often warns that a k-mesh, which is shifted off Γ, lacks the crystal's symmetry. For 107 bulk crystals with that warning, the HSE06 gaps were within 0.1 eV of VASP's. Its effect on the slabs is untested.", "warnings": ["Nothing tests how far the two crystals would react in time, or whether this interface could be grown. Other faces, endings or oxygen contents can give very different values."], "caution": "Some of these results are doubtful; see the notes after them.", "substrate": {"formula": "Ba2ZrO4", "space_group": "I4/mmm", "lattice_lengths_A": [4.182, 4.182, 13.431], "face": "(001)", "cells_in_the_ending": 1, "outer_planes_before_relaxing": "BaO, ZrO₂ at 2.1 Å", "on_the_relaxed_bare_face": "each element's outermost atom lies at a depth of 0.0 Å for O, 0.1 Å for Ba and 2.1 Å for Zr", "hse06_gap_eV": 4.61, "r2scan_rvv10_gap_without_spin_orbit_coupling_eV": 3.61, "spin_orbit_coupling_included": true, "bare_ionisation_energy_eV": 4.76, "bare_electron_affinity_eV": 0.15}, "film": {"formula": "NbBO4", "space_group": "I4_1/amd", "lattice_lengths_A": [6.216, 6.216, 5.482], "face": "(110)", "cells_in_the_ending": 1, "outer_planes_before_relaxing": "O₂, NbB at 0.8 Å, O₂ at 1.6 Å, O₂ at 2.2 Å", "on_the_relaxed_bare_face": "each element's outermost atom lies at a depth of 0.0 Å for O, 1.4 Å for B and 1.4 Å for Nb", "note": "The lattice lengths are the unstrained crystal's, and the bare levels the strained film's.", "hse06_gap_eV": 4.3, "r2scan_rvv10_gap_without_spin_orbit_coupling_eV": 3.18, "spin_orbit_coupling_included": true, "bare_ionisation_energy_eV": 9.56, "bare_electron_affinity_eV": 5.26}, "fit": "3 cells of NbBO₄(110) on 4 of Ba₂ZrO₄(001), with [1-10] along [010], in 69.9 Å² and 228 atoms; the film is strained by +1.7% and −4.9% in the plane and +1.9% along its normal", "values": {"valence_offset_eV": -3.19, "conduction_offset_eV": -3.5, "work_of_separation_J_per_m2": 0.28, "shortest_distance_across_A": 2.88, "interface_dipole_eV": 1.61, "alignment": "staggered (type II), with the lower conduction edge in NbBO₄ and the higher valence edge in Ba₂ZrO₄"}, "standard_errors": {}, "definitions": {"valence_offset_eV": "The film's valence edge less the substrate's.", "conduction_offset_eV": "The film's conduction edge less the substrate's.", "work_of_separation_J_per_m2": "The energy to part the interface into two relaxed slabs, with the film still strained.", "shortest_distance_across_A": "The shortest distance between an atom of the substrate and one of the film.", "interface_dipole_eV": "How far joining raises the film's levels against the substrate's, from where a common vacuum level puts them."}, "search": ["the learned potential PET-MAD, with D3's dispersion, relaxed 32 placings, and has a work of separation of 0.55 J/m² for this one", "Ba₂ZrO₄ ends, before relaxing and in one cell of its face, in BaO, ZrO₂ at 2.1 Å", "NbBO₄ ends, before relaxing and in one cell of its face, in O₂, NbB at 0.8 Å, O₂ at 1.6 Å, O₂ at 2.2 Å"], "other_endings": [], "bonding": "shortest distance across 2.88 Å (O–Ba, the film's atom first); contacts within 1.17 times their covalent radii and 0.7 Å of both atoms' shortest: O–Ba 7.1 per nm² at 2.88–3.26 Å, Nb–Ba 1.4 per nm² at 3.86 Å", "structure": {"cell_A": [[-8.363, 0.0, 0.0], [-4.182, -8.363, 0.0], [0.0, 0.0, 51.2]], "symbols": "O Ba Zr O O Ba O O Ba Zr O O Ba O O Ba Zr O O Ba O O Ba Zr O O Ba O O Ba Zr O O Ba O O Ba Zr O O Ba O O Ba Zr O O Ba O O Ba Zr O O Ba O O Ba Zr O O Ba O O Ba Zr O O Ba O O Ba Zr O O Ba O O Ba Zr O O Ba O O O Nb B O O O O Nb B O O O O Nb B O O O O Nb B O O O O Nb B O O O O Nb B O O O O Nb B O O O O Nb B O O O O Nb B O O O O Nb B O O O O Nb B O O O O Nb B O O O O Nb B O O O O Nb B O O O O Nb B O O O O Nb B O O O O Nb B O O O O Nb B O O O O Nb B O O O O Nb B O O O O Nb B O O O O Nb B O O O O Nb B O O O O Nb B O O", "substrate_atoms": 84, "positions_from_the_learned_potential_A": [[-8.37, -4.18, 6.66], [-6.27, -2.09, 6.78], [-8.37, -4.18, 8.73], [-6.28, -4.18, 8.73], [-8.37, -2.09, 8.73], [-6.28, -2.09, 10.73], [-8.37, -4.17, 10.88], [-6.27, -2.09, 13.34], [-8.36, -4.18, 13.48], [-6.27, -2.09, 15.46], [-8.36, -2.09, 15.46], [-6.27, -4.18, 15.46], [-8.36, -4.18, 17.44], [-6.27, -2.09, 17.58], [-8.43, -4.19, 20.0], [-6.3, -2.06, 20.21], [-8.35, -4.2, 22.22], [-6.27, -4.19, 21.98], [-8.36, -2.09, 22.19], [-6.26, -2.09, 24.19], [-8.16, -4.2, 24.24], [-4.19, -4.18, 6.66], [-2.09, -2.09, 6.78], [-4.18, -4.18, 8.73], [-2.1, -4.18, 8.73], [-4.19, -2.09, 8.73], [-2.09, -2.09, 10.73], [-4.19, -4.17, 10.88], [-2.09, -2.09, 13.34], [-4.18, -4.18, 13.48], [-2.09, -2.09, 15.46], [-4.18, -2.09, 15.46], [-2.09, -4.18, 15.46], [-4.18, -4.18, 17.44], [-2.09, -2.09, 17.58], [-4.08, -4.23, 19.95], [-2.07, -2.13, 20.21], [-4.2, -4.18, 22.15], [-10.45, -4.19, 22.27], [-4.18, -2.09, 21.97], [-2.13, -2.15, 24.2], [-4.32, -4.0, 24.16], [-8.37, -8.36, 6.66], [-6.27, -6.27, 6.78], [-8.37, -8.36, 8.73], [-2.1, -0.0, 8.73], [-8.37, -6.27, 8.73], [-6.28, -6.27, 10.73], [-8.37, -8.36, 10.88], [-6.27, -6.27, 13.34], [-4.18, 0.0, 13.48], [-6.27, -6.27, 15.46], [-8.36, -6.27, 15.46], [-2.09, 0.0, 15.46], [-4.18, 0.0, 17.44], [-6.27, -6.27, 17.58], [-8.41, -8.29, 19.96], [-6.28, -6.28, 20.21], [-4.16, -0.02, 22.17], [-2.08, -0.0, 22.02], [-8.38, -6.29, 22.22], [-6.29, -6.27, 24.31], [-4.03, -0.19, 24.18], [-4.19, -8.36, 6.66], [-10.45, -6.27, 6.78], [-4.18, -8.36, 8.73], [-6.28, -0.0, 8.73], [-4.19, -6.27, 8.73], [-10.46, -6.27, 10.73], [-4.19, -8.36, 10.88], [-10.45, -6.27, 13.34], [0.0, 0.0, 13.48], [-10.45, -6.27, 15.46], [-4.18, -6.27, 15.46], [-6.27, 0.0, 15.46], [0.0, 0.0, 17.44], [-10.45, -6.27, 17.58], [-8.29, -0.01, 19.99], [-10.45, -6.27, 20.21], [-4.2, -8.36, 22.2], [-6.27, -0.0, 22.24], [-4.15, -6.26, 22.15], [-10.5, -6.33, 24.15], [-4.27, -8.23, 24.23], [-7.83, -3.61, 44.54], [-4.73, -3.17, 44.52], [-4.17, -4.78, 43.58], [-8.36, -4.79, 43.77], [-9.2, -3.89, 42.87], [-3.3, -2.9, 42.9], [-1.28, -1.57, 42.16], [-2.87, -5.22, 42.17], [-2.08, -3.39, 41.4], [-10.44, -6.18, 41.37], [-2.84, -1.57, 40.6], [-9.69, -5.22, 40.59], [-3.42, -3.82, 39.95], [-9.12, -2.97, 39.94], [-8.35, -4.79, 39.15], [-4.17, -4.79, 39.15], [-4.94, -3.83, 38.35], [-7.58, -2.96, 38.36], [-9.67, -4.35, 37.71], [-2.85, -2.43, 37.71], [-10.45, -6.18, 36.91], [-2.08, -3.39, 36.91], [-2.84, -4.35, 36.12], [-1.33, -2.43, 36.11], [-7.6, -3.83, 35.48], [-4.93, -2.96, 35.47], [-4.17, -4.79, 34.67], [-8.36, -4.79, 34.67], [-9.12, -3.83, 33.88], [-3.4, -2.96, 33.88], [-1.31, -1.56, 33.23], [-2.85, -5.22, 33.23], [-2.08, -3.39, 32.44], [-10.44, -6.18, 32.44], [-2.84, -1.57, 31.63], [-9.69, -5.21, 31.62], [-3.42, -3.82, 30.98], [-9.11, -2.96, 30.97], [-8.35, -4.78, 30.21], [-4.18, -4.79, 30.22], [-4.96, -3.82, 29.4], [-7.56, -2.95, 29.4], [-9.58, -4.28, 28.67], [-2.93, -2.49, 28.67], [-2.09, -0.59, 28.02], [-2.08, -3.39, 27.8], [-2.6, -4.59, 27.02], [-1.56, -2.22, 27.0], [-3.64, -6.39, 44.54], [-8.91, -5.96, 44.52], [-8.35, -7.57, 43.58], [-4.17, -7.57, 43.77], [-5.02, -6.68, 42.87], [-7.48, -5.69, 42.9], [-5.47, -4.35, 42.16], [-7.05, -8.01, 42.17], [-6.26, -6.18, 41.4], [-2.08, -0.61, 41.37], [-7.02, -4.36, 40.6], [-5.51, -8.0, 40.59], [-7.6, -6.6, 39.95], [-4.93, -5.76, 39.94], [-4.17, -7.57, 39.15], [-8.36, -7.57, 39.15], [-9.12, -6.62, 38.35], [-3.4, -5.75, 38.36], [-5.49, -7.14, 37.71], [-7.03, -5.22, 37.71], [-2.08, -0.61, 36.91], [-6.26, -6.18, 36.91], [-7.02, -7.14, 36.12], [-5.51, -5.22, 36.11], [-3.42, -6.61, 35.48], [-9.11, -5.75, 35.47], [-8.35, -7.57, 34.67], [-4.17, -7.57, 34.67], [-4.94, -6.62, 33.88], [-7.58, -5.75, 33.88], [-5.49, -4.35, 33.23], [-7.03, -8.01, 33.23], [-6.26, -6.18, 32.44], [-2.08, -0.61, 32.44], [-7.02, -4.36, 31.63], [-5.51, -8.0, 31.62], [-7.6, -6.61, 30.99], [-4.94, -5.75, 30.97], [-4.17, -7.58, 30.2], [-8.35, -7.57, 30.22], [-9.13, -6.61, 29.4], [-3.39, -5.75, 29.41], [-5.4, -7.09, 28.67], [-7.11, -5.28, 28.7], [-6.26, -3.4, 28.02], [-6.27, -6.18, 27.84], [-6.83, -7.33, 27.05], [-5.72, -5.02, 27.04], [-3.64, -0.82, 44.54], [-0.54, -0.38, 44.52], [-8.35, -2.0, 43.58], [-4.17, -2.0, 43.77], [-5.02, -1.1, 42.87], [-7.48, -0.11, 42.9], [-9.65, -7.14, 42.16], [-7.05, -2.43, 42.17], [-6.26, -0.61, 41.4], [-6.26, -3.39, 41.37], [-11.21, -7.15, 40.6], [-5.51, -2.43, 40.59], [-7.6, -1.03, 39.95], [-4.93, -0.18, 39.94], [-4.17, -2.0, 39.15], [-8.36, -2.0, 39.15], [-0.76, -1.04, 38.35], [-3.4, -0.17, 38.36], [-5.49, -1.56, 37.71], [-11.21, -8.01, 37.71], [-6.26, -3.39, 36.91], [-6.26, -0.61, 36.91], [-7.02, -1.57, 36.12], [-9.69, -8.01, 36.11], [-3.42, -1.04, 35.48], [-0.75, -0.17, 35.47], [-8.35, -2.0, 34.67], [-4.17, -2.0, 34.67], [-4.94, -1.04, 33.88], [-7.58, -0.17, 33.88], [-9.67, -7.14, 33.23], [-7.03, -2.43, 33.23], [-6.26, -0.61, 32.44], [-6.26, -3.39, 32.44], [-11.2, -7.15, 31.63], [-5.51, -2.42, 31.62], [-7.6, -1.04, 30.98], [-4.93, -0.18, 30.97], [-4.17, -2.0, 30.2], [-8.36, -2.0, 30.21], [-0.78, -1.04, 29.39], [-3.38, -0.17, 29.41], [-5.39, -1.5, 28.65], [-11.29, -8.08, 28.69], [-10.45, -6.17, 28.05], [-6.27, -0.6, 27.8], [-6.79, -1.78, 27.01], [-9.95, -7.76, 27.01]], "relaxed_positions_A": [[-8.37, -4.18, 6.66], [-6.27, -2.09, 6.78], [-8.37, -4.18, 8.73], [-6.28, -4.18, 8.73], [-8.37, -2.09, 8.73], [-6.28, -2.09, 10.73], [-8.37, -4.17, 10.88], [-6.27, -2.09, 13.34], [-8.36, -4.18, 13.48], [-6.27, -2.09, 15.46], [-8.36, -2.09, 15.46], [-6.27, -4.18, 15.46], [-8.36, -4.18, 17.44], [-6.27, -2.09, 17.58], [-8.4, -4.18, 20.07], [-6.29, -2.07, 20.2], [-8.35, -4.19, 22.23], [-6.27, -4.19, 22.12], [-8.36, -2.09, 22.25], [-6.26, -2.05, 24.17], [-8.28, -4.24, 24.29], [-4.19, -4.18, 6.66], [-2.09, -2.09, 6.78], [-4.18, -4.18, 8.73], [-2.1, -4.18, 8.73], [-4.19, -2.09, 8.73], [-2.09, -2.09, 10.73], [-4.19, -4.17, 10.88], [-2.09, -2.09, 13.34], [-4.18, -4.18, 13.48], [-2.09, -2.09, 15.46], [-4.18, -2.09, 15.46], [-2.09, -4.18, 15.46], [-4.18, -4.18, 17.44], [-2.09, -2.09, 17.58], [-4.14, -4.22, 20.03], [-2.07, -2.11, 20.2], [-4.19, -4.17, 22.17], [-10.45, -4.19, 22.24], [-4.18, -2.09, 22.05], [-2.11, -2.14, 24.18], [-4.25, -4.03, 24.21], [-8.37, -8.36, 6.66], [-6.27, -6.27, 6.78], [-8.37, -8.36, 8.73], [-2.1, -0.0, 8.73], [-8.37, -6.27, 8.73], [-6.28, -6.27, 10.73], [-8.37, -8.36, 10.88], [-6.27, -6.27, 13.34], [-4.18, 0.0, 13.48], [-6.27, -6.27, 15.46], [-8.36, -6.27, 15.46], [-2.09, 0.0, 15.46], [-4.18, 0.0, 17.44], [-6.27, -6.27, 17.58], [-8.39, -8.32, 20.04], [-6.27, -6.28, 20.2], [-4.17, -0.01, 22.19], [-2.08, 0.01, 22.13], [-8.38, -6.28, 22.23], [-6.27, -6.25, 24.26], [-4.11, -0.17, 24.23], [-4.19, -8.36, 6.66], [-10.45, -6.27, 6.78], [-4.18, -8.36, 8.73], [-6.28, -0.0, 8.73], [-4.19, -6.27, 8.73], [-10.46, -6.27, 10.73], [-4.19, -8.36, 10.88], [-10.45, -6.27, 13.34], [0.0, 0.0, 13.48], [-10.45, -6.27, 15.46], [-4.18, -6.27, 15.46], [-6.27, 0.0, 15.46], [0.0, 0.0, 17.44], [-10.45, -6.27, 17.58], [-8.33, -0.01, 20.07], [-10.45, -6.27, 20.2], [-4.19, -8.35, 22.22], [-6.27, 0.0, 22.24], [-4.16, -6.26, 22.2], [-10.46, -6.29, 24.15], [-4.23, -8.25, 24.29], [-7.83, -3.61, 44.5], [-4.73, -3.17, 44.49], [-4.17, -4.78, 43.54], [-8.36, -4.79, 43.74], [-9.2, -3.89, 42.84], [-3.3, -2.9, 42.87], [-1.29, -1.57, 42.12], [-2.87, -5.22, 42.13], [-2.08, -3.39, 41.36], [-10.45, -6.18, 41.33], [-2.84, -1.57, 40.56], [-9.69, -5.22, 40.55], [-3.42, -3.82, 39.91], [-9.12, -2.97, 39.91], [-8.35, -4.79, 39.12], [-4.17, -4.79, 39.12], [-4.94, -3.83, 38.32], [-7.58, -2.96, 38.32], [-9.67, -4.35, 37.67], [-2.85, -2.43, 37.68], [-10.45, -6.18, 36.88], [-2.08, -3.39, 36.88], [-2.84, -4.35, 36.08], [-1.33, -2.43, 36.08], [-7.6, -3.83, 35.44], [-4.93, -2.96, 35.44], [-4.17, -4.79, 34.64], [-8.36, -4.79, 34.64], [-9.12, -3.83, 33.84], [-3.4, -2.96, 33.85], [-1.31, -1.56, 33.2], [-2.85, -5.22, 33.2], [-2.08, -3.39, 32.4], [-10.45, -6.18, 32.4], [-2.84, -1.58, 31.6], [-9.69, -5.21, 31.6], [-3.42, -3.82, 30.96], [-9.11, -2.96, 30.95], [-8.35, -4.78, 30.16], [-4.18, -4.79, 30.19], [-4.96, -3.82, 29.38], [-7.57, -2.96, 29.37], [-9.59, -4.29, 28.66], [-2.93, -2.49, 28.65], [-2.09, -0.6, 27.96], [-2.08, -3.4, 27.78], [-2.62, -4.59, 27.01], [-1.54, -2.23, 26.99], [-3.65, -6.39, 44.5], [-8.91, -5.96, 44.49], [-8.36, -7.57, 43.54], [-4.18, -7.57, 43.74], [-5.02, -6.68, 42.84], [-7.49, -5.69, 42.87], [-5.47, -4.35, 42.12], [-7.05, -8.01, 42.13], [-6.26, -6.18, 41.36], [-2.08, -0.61, 41.33], [-7.03, -4.36, 40.56], [-5.51, -8.0, 40.55], [-7.6, -6.6, 39.91], [-4.93, -5.76, 39.91], [-4.17, -7.57, 39.12], [-8.36, -7.57, 39.12], [-9.12, -6.62, 38.32], [-3.4, -5.75, 38.32], [-5.49, -7.14, 37.67], [-7.03, -5.22, 37.68], [-2.08, -0.61, 36.88], [-6.26, -6.18, 36.88], [-7.02, -7.14, 36.08], [-5.51, -5.22, 36.08], [-3.42, -6.61, 35.44], [-9.12, -5.75, 35.44], [-8.35, -7.57, 34.64], [-4.17, -7.57, 34.64], [-4.94, -6.62, 33.84], [-7.58, -5.75, 33.85], [-5.49, -4.35, 33.2], [-7.03, -8.01, 33.2], [-6.26, -6.18, 32.4], [-2.08, -0.61, 32.4], [-7.02, -4.36, 31.6], [-5.51, -8.0, 31.6], [-7.6, -6.61, 30.96], [-4.94, -5.75, 30.96], [-4.17, -7.58, 30.16], [-8.35, -7.58, 30.18], [-9.13, -6.61, 29.39], [-3.4, -5.75, 29.39], [-5.42, -7.1, 28.67], [-7.1, -5.27, 28.68], [-6.26, -3.4, 27.97], [-6.26, -6.18, 27.81], [-6.83, -7.32, 27.03], [-5.7, -5.03, 27.03], [-3.65, -0.82, 44.5], [-0.55, -0.38, 44.49], [-8.36, -2.0, 43.54], [-4.18, -2.0, 43.74], [-5.02, -1.1, 42.84], [-7.49, -0.11, 42.87], [-9.65, -7.14, 42.12], [-7.05, -2.43, 42.13], [-6.26, -0.61, 41.36], [-6.26, -3.39, 41.33], [-11.21, -7.15, 40.56], [-5.51, -2.43, 40.55], [-7.6, -1.03, 39.91], [-4.93, -0.18, 39.91], [-4.17, -2.0, 39.12], [-8.36, -2.0, 39.12], [-0.76, -1.04, 38.32], [-3.4, -0.17, 38.32], [-5.49, -1.56, 37.67], [-11.21, -8.01, 37.68], [-6.26, -3.39, 36.88], [-6.26, -0.61, 36.88], [-7.02, -1.57, 36.08], [-9.69, -8.01, 36.08], [-3.42, -1.04, 35.44], [-0.75, -0.17, 35.44], [-8.35, -2.0, 34.64], [-4.17, -2.0, 34.64], [-4.94, -1.04, 33.84], [-7.58, -0.17, 33.85], [-9.67, -7.14, 33.2], [-7.03, -2.43, 33.2], [-6.26, -0.61, 32.4], [-6.26, -3.39, 32.4], [-11.2, -7.15, 31.6], [-5.51, -2.42, 31.6], [-7.6, -1.04, 30.96], [-4.93, -0.18, 30.95], [-4.17, -2.0, 30.15], [-8.36, -2.0, 30.17], [-0.78, -1.04, 29.37], [-3.39, -0.18, 29.38], [-5.41, -1.51, 28.64], [-11.29, -8.07, 28.66], [-10.45, -6.18, 28.0], [-6.27, -0.6, 27.77], [-6.81, -1.77, 26.99], [-9.92, -7.76, 27.0]], "largest_force_eV_per_A": 0.058}, "notes_on_the_results": {"warnings": ["Alone, the slab of NbBO₄ has rearranged, moving an atom of O by 1.5 Å. Its bare levels are that slab's, and the work is measured against it."]}, "run_times": ["structure search with the learned potential PET-MAD and D3 (228 atoms): 831 s on 16 vCPUs (AMD EPYC).", "r²SCAN+rVV10 potentials and edges of a bulk crystal in our DFT code, 2 runs (7 to 12 atoms): 6 to 8 s each on 16 vCPUs (AMD EPYC).", "HSE06 band edges of a bulk crystal in our DFT code, 2 runs (7 to 12 atoms): 9 to 11 s each on 16 vCPUs (AMD EPYC).", "r²SCAN+rVV10 relaxation of a slab in our DFT code, 3 runs (84 to 228 atoms): 48 to 439 s each on 16 vCPUs (AMD EPYC).", "r²SCAN+rVV10 single point of a slab in our DFT code (228 atoms): 323 s on 60 vCPUs (AMD EPYC).", "r²SCAN+rVV10 single point of a slab in our DFT code, 2 runs (84 to 144 atoms): 60 to 97 s each on 16 vCPUs (AMD EPYC)."]}